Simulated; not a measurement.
{"material": "P-3m1 Rb₂PtC₂(10-10) on P-4m2 AlGaAs₂(100) [zincblende (110)]", "family": "junctions of semiconductors and insulators", "design": {"substrate": "AlGaAs2", "film": "Rb2PtC2", "fit": 1}, "method": "One abrupt interface between two stoichiometric slabs in vacuum, at 0 K, with the film strained to the substrate. Indices are on the axes of each space group's standard setting. Each crystal was relaxed beforehand in r²SCAN+rVV10 in VASP. The learned potential PET-MAD ranked its faces and endings, and with D3 chose the arrangement, and but for magnetic metals and some other magnets set the film's thinning and inner displacements and each slab's far face, which DFT holds as they are. r²SCAN+rVV10 in our DFT code (PAW, 480 eV, dipole correction) relaxed up to 6 Å on each side of the interface, and the same atoms of each slab alone, for up to three pairs of endings. The values are those of the pair with the highest work of separation less the cost of its two cuts, which is the potential's less what the bare slabs gain in DFT. Band edges are those of the unstrained bulk crystals in HSE06, plus any spin–orbit shift from r²SCAN in VASP, lined up by the atoms' potentials in each slab's middle, and followed to the interface along any field there.", "check_against_measurements": {"summary": "The valence offsets were compared with published measurements on 103 pairs, whatever face was measured, and the conduction offsets on 40, many of them derived from measured gaps. They were 0.91 and 0.93 eV off (root mean square). Half of the valence offsets were within 0.38 eV, but 19 missed by over 1 eV, and the worst by 3.9 eV. Sorted afterwards, those with a face that is said to be made neutral by a partly filled plane, or with a warning of a field, did no better than predicting no change, and those with a gap of over 6 eV were about 1.2 eV off. The work and the dipole are unchecked. About a fifth of the library was added after this comparison: most of its magnets, ordered alloys and semimetals, every crystal of over 24 atoms, and those with Pr, Nd or a noble gas.", "properties": {"valence offset": {"bar": "missed, with a mean error in a change of 0.92 eV, against a bar of 0.35 and 1.76 for predicting no change", "least_change_taken_as_resolved": "0.95 eV"}, "conduction offset": {"bar": "missed, with a mean error in a change of 0.70 eV, against a bar of 0.35 and 1.42 for predicting no change", "least_change_taken_as_resolved": "0.95 eV"}}}, "warnings": ["Under this face, AlGaAs₂'s ordered cell has planes with unlike shares of Ga and Al, where a random alloy's are alike. So its bare levels and the values belong to this ordering and ending, and needn't be the alloy's.", "AlGaAs₂ is a small ordered cell, which stands for a crystal whose mixed atoms are usually disordered. Its gap and band edges may differ from a random one's by a few tenths of an eV.", "Nothing tests how far the two crystals would react in time, or whether this interface could be grown. Other faces, endings or oxygen contents can give very different values."], "caution": "Some of these results are doubtful; see the notes after them.", "substrate": {"formula": "AlGaAs2", "space_group": "P-4m2", "lattice_lengths_A": [3.996, 3.996, 5.672], "face": "(100)", "cells_in_the_ending": 1, "outer_planes_before_relaxing": "GaAs, AlAs at 2.0 Å", "on_the_relaxed_bare_face": "each element's outermost atom lies at a depth of 0.0 Å for As, 0.7 Å for Ga and 2.1 Å for Al", "hse06_gap_eV": 1.75, "r2scan_rvv10_gap_without_spin_orbit_coupling_eV": 1.46, "spin_orbit_coupling_included": true, "bare_ionisation_energy_eV": 5.51, "bare_electron_affinity_eV": 3.76}, "film": {"formula": "Rb2PtC2", "space_group": "P-3m1", "lattice_lengths_A": [5.352, 5.352, 5.191], "face": "(10-10)", "cells_in_the_ending": 1, "outer_planes_before_relaxing": "Rb, PtC₂ at 1.5 Å", "on_the_relaxed_bare_face": "each element's outermost atom lies at a depth of 0.0 Å for Rb, 1.4 Å for C and 1.4 Å for Pt", "note": "The lattice lengths are the unstrained crystal's, and the bare levels the strained film's.", "hse06_gap_eV": 1.49, "r2scan_rvv10_gap_without_spin_orbit_coupling_eV": 1.19, "spin_orbit_coupling_included": true, "bare_ionisation_energy_eV": 1.85, "bare_electron_affinity_eV": 0.36}, "fit": "5 cells of Rb₂PtC₂(10-10) on 6 of AlGaAs₂(100), with [1-21-6] along [001], in 136.0 Å² and 269 atoms; the film is strained by +1.2% and −3.2% in the plane and +1.1% along its normal", "values": {"valence_offset_eV": 1.17, "conduction_offset_eV": 0.9, "work_of_separation_J_per_m2": 0.29, "shortest_distance_across_A": 3.35, "interface_dipole_eV": -2.49, "alignment": "staggered (type II), with the lower conduction edge in AlGaAs₂ and the higher valence edge in Rb₂PtC₂"}, "standard_errors": {"work_of_separation_J_per_m2": 0.01, "valence_offset_eV": 0.04, "conduction_offset_eV": 0.04, "interface_dipole_eV": 0.08, "shortest_distance_across_A": 0.04}, "definitions": {"valence_offset_eV": "The film's valence edge less the substrate's.", "conduction_offset_eV": "The film's conduction edge less the substrate's.", "work_of_separation_J_per_m2": "The energy to part the interface into two relaxed slabs, with the film still strained.", "shortest_distance_across_A": "The shortest distance between an atom of the substrate and one of the film.", "interface_dipole_eV": "How far joining raises the film's levels against the substrate's, from where a common vacuum level puts them.", "standard_errors": "Rough allowances for tied endings, a field in a slab, charge in r²SCAN's bands or a semimetal's gap on the k-mesh. They aren't statistical, and leave out the method's own error."}, "search": ["the learned potential PET-MAD, with D3's dispersion, relaxed 32 placings of 2 pairs of endings, and has a work of separation of 0.42 J/m² for this one", "AlGaAs₂ ends, before relaxing and in one cell of its face, in GaAs, AlAs at 2.0 Å", "Rb₂PtC₂ ends, before relaxing and in one cell of its face, in Rb, PtC₂ at 1.5 Å", "AlGaAs₂'s indices are on its ordered cell's axes, and its (100) is the (110) face of its parent zincblende"], "other_endings": ["in the same DFT with AlGaAs₂ ending in AlAs, GaAs at 2.0 Å, which ranks 0.01 J/m² behind: valence offset +1.24 eV, conduction offset +0.98 eV, dipole −2.33 eV and work of separation 0.28 J/m², with a bare ionisation energy of 5.42 eV for AlGaAs₂ and Rb–As nearest across (its joined cell's furthest atom, of Al, moved 0.71 Å; less sure, for a field in a slab and next to no gap in the joined cell)", "another pair of endings ties with the first, in this ranking or in the potential's alone, so its values could have come first"], "bonding": "shortest distance across 3.35 Å (Rb–As, the film's atom first); contacts within 1.17 times their covalent radii and 0.7 Å of both atoms' shortest: Rb–As 4.4 per nm² at 3.35–3.94 Å, Rb–Ga 0.7 per nm² at 3.84 Å", "structure": {"cell_A": [[0.0, 11.344, 0.0], [-11.988, 0.0, 0.0], [0.0, 0.0, 60.48]], "symbols": "Al As Ga As Al As Ga As Al As Ga As Al As Ga As Al As Ga As Al As Ga As Al As Ga As Al As Ga As Al As Ga As Al As Ga As Al As Ga As Al As Ga As Al As Ga As Al As Ga As Al As Ga As Al As Ga As Al As Ga As Al As Ga As Al As Ga As Al As Ga As Al As Ga As Al As Ga As Al As Ga As Al As Ga As Al As Ga As Al As Ga As Al As Ga As Al As Ga As Al As Ga As Al As Ga As Al As Ga As Al As Ga As Al As Ga As Al As Ga As Al As Ga As Al As Ga As Rb Pt C C Rb Rb Pt C C Rb Rb Pt C C Rb Rb Pt C C Rb Rb Pt C C Rb Rb Pt C C Rb Rb Pt C C Rb Rb Pt C C Rb Rb Pt C C Rb Rb Pt C C Rb Rb Pt C C Rb Rb Pt C C Rb Rb Pt C C Rb Rb Pt C C Rb Rb Pt C C Rb Rb Pt C C Rb Rb Pt C C Rb Rb Pt C C Rb Rb Pt C C Rb Rb Pt C C Rb Rb Pt C C Rb Rb Pt C C Rb Rb Pt C C Rb Rb Pt C C Rb Rb Pt C C Rb", "substrate_atoms": 144, "positions_from_the_learned_potential_A": [[-6.0, 2.43, 7.3], [-8.0, 1.24, 6.64], [-7.99, 0.02, 8.79], [-6.0, 4.26, 8.88], [-6.0, 2.83, 10.88], [-7.99, 1.4, 10.85], [-7.99, 0.0, 12.86], [-5.99, 4.25, 12.86], [-5.99, 2.84, 14.86], [-7.99, 1.42, 14.86], [-7.99, 0.0, 16.86], [-5.99, 4.25, 16.86], [-5.99, 2.84, 18.86], [-7.99, 1.42, 18.86], [-7.99, 0.0, 20.86], [-5.99, 4.25, 20.86], [-5.99, 2.84, 22.85], [-7.99, 1.42, 22.85], [-7.99, 11.32, 24.81], [-5.99, 4.23, 24.88], [-5.99, 2.85, 26.92], [-7.99, 1.43, 26.81], [-8.0, 10.95, 28.35], [-6.0, 4.11, 29.05], [-6.0, 8.1, 7.3], [-8.0, 6.91, 6.64], [-7.99, 5.69, 8.79], [-6.0, 9.93, 8.88], [-6.0, 8.5, 10.88], [-7.99, 7.08, 10.85], [-7.99, 5.67, 12.86], [-5.99, 9.92, 12.86], [-5.99, 8.51, 14.86], [-7.99, 7.09, 14.86], [-7.99, 5.67, 16.86], [-5.99, 9.92, 16.86], [-5.99, 8.51, 18.86], [-7.99, 7.09, 18.86], [-7.99, 5.67, 20.86], [-5.99, 9.92, 20.86], [-5.99, 8.51, 22.85], [-7.99, 7.09, 22.85], [-7.98, 5.66, 24.81], [-5.99, 9.9, 24.89], [-5.99, 8.53, 26.94], [-7.99, 7.12, 26.82], [-8.0, 5.27, 28.34], [-6.0, 9.78, 29.09], [-2.01, 2.43, 7.3], [-4.0, 1.24, 6.64], [-4.0, 0.02, 8.79], [-2.0, 4.26, 8.88], [-2.0, 2.83, 10.88], [-4.0, 1.4, 10.85], [-4.0, 0.0, 12.86], [-2.0, 4.25, 12.86], [-2.0, 2.84, 14.86], [-4.0, 1.42, 14.86], [-4.0, 0.0, 16.86], [-2.0, 4.25, 16.86], [-2.0, 2.84, 18.86], [-4.0, 1.42, 18.86], [-4.0, 0.0, 20.86], [-2.0, 4.25, 20.86], [-2.0, 2.84, 22.85], [-4.0, 1.42, 22.85], [-3.99, 11.33, 24.82], [-2.0, 4.22, 24.9], [-2.0, 2.87, 26.97], [-3.99, 1.43, 26.84], [-4.0, 10.94, 28.38], [-2.01, 4.11, 29.15], [-2.01, 8.1, 7.3], [-4.0, 6.91, 6.64], [-4.0, 5.69, 8.79], [-2.0, 9.93, 8.88], [-2.0, 8.5, 10.88], [-4.0, 7.08, 10.85], [-4.0, 5.67, 12.86], [-2.0, 9.92, 12.86], [-2.0, 8.51, 14.86], [-4.0, 7.09, 14.86], [-4.0, 5.67, 16.86], [-2.0, 9.92, 16.86], [-2.0, 8.51, 18.86], [-4.0, 7.09, 18.86], [-4.0, 5.67, 20.86], [-2.0, 9.92, 20.86], [-2.0, 8.51, 22.85], [-4.0, 7.09, 22.85], [-3.99, 5.66, 24.81], [-2.0, 9.9, 24.89], [-2.0, 8.52, 26.93], [-4.0, 7.11, 26.83], [-3.99, 5.24, 28.34], [-2.0, 9.77, 29.09], [-10.0, 2.43, 7.3], [-0.01, 1.24, 6.64], [-0.0, 0.02, 8.79], [-9.99, 4.26, 8.88], [-9.99, 2.83, 10.88], [-0.0, 1.4, 10.85], [0.0, 0.0, 12.86], [-9.99, 4.25, 12.86], [-9.99, 2.84, 14.86], [0.0, 1.42, 14.86], [0.0, 0.0, 16.86], [-9.99, 4.25, 16.86], [-9.99, 2.84, 18.86], [0.0, 1.42, 18.86], [0.0, 0.0, 20.86], [-9.99, 4.25, 20.86], [-9.99, 2.84, 22.85], [0.0, 1.42, 22.85], [-0.0, 11.32, 24.81], [-9.99, 4.23, 24.87], [-9.99, 2.83, 26.88], [-0.02, 1.43, 26.82], [-11.99, 10.92, 28.32], [-10.0, 4.08, 29.0], [-10.0, 8.1, 7.3], [-0.01, 6.91, 6.64], [-0.0, 5.69, 8.79], [-9.99, 9.93, 8.88], [-9.99, 8.5, 10.88], [-0.0, 7.08, 10.85], [0.0, 5.67, 12.86], [-9.99, 9.92, 12.86], [-9.99, 8.51, 14.86], [0.0, 7.09, 14.86], [0.0, 5.67, 16.86], [-9.99, 9.92, 16.86], [-9.99, 8.51, 18.86], [0.0, 7.09, 18.86], [0.0, 5.67, 20.86], [-9.99, 9.92, 20.86], [-9.99, 8.51, 22.85], [0.0, 7.09, 22.85], [-0.0, 5.66, 24.82], [-9.99, 9.9, 24.89], [-9.99, 8.52, 26.94], [-0.0, 7.11, 26.83], [-0.03, 5.26, 28.35], [-10.0, 9.78, 29.09], [-4.52, 4.02, 53.84], [-1.24, 4.58, 52.41], [-2.74, 1.75, 52.38], [-2.15, 2.86, 52.36], [-5.49, 2.26, 50.79], [-6.85, 5.41, 49.32], [-3.74, 5.58, 47.75], [-5.16, 2.72, 47.76], [-4.71, 3.89, 47.75], [-3.05, 1.17, 46.18], [-4.42, 4.29, 44.64], [-1.34, 4.44, 43.07], [-2.77, 1.59, 43.07], [-2.31, 2.76, 43.07], [-5.45, 2.3, 41.5], [-6.82, 5.43, 39.96], [-3.74, 5.58, 38.39], [-5.16, 2.72, 38.39], [-4.71, 3.89, 38.38], [-3.02, 1.21, 36.8], [-4.42, 4.33, 35.27], [-1.42, 4.5, 33.82], [-2.83, 1.63, 33.77], [-2.26, 2.76, 33.78], [-5.45, 2.42, 32.07], [-9.31, 6.29, 53.84], [-6.04, 6.85, 52.41], [-7.54, 4.02, 52.38], [-6.94, 5.13, 52.36], [-10.28, 4.53, 50.79], [-11.64, 7.68, 49.32], [-8.53, 7.84, 47.75], [-9.96, 4.99, 47.76], [-9.5, 6.16, 47.75], [-7.85, 3.44, 46.18], [-9.22, 6.56, 44.64], [-6.13, 6.71, 43.07], [-7.56, 3.86, 43.07], [-7.11, 5.03, 43.07], [-10.24, 4.57, 41.5], [-11.61, 7.7, 39.96], [-8.53, 7.84, 38.39], [-9.96, 4.99, 38.39], [-9.5, 6.16, 38.38], [-7.81, 3.48, 36.85], [-9.19, 6.65, 35.28], [-6.16, 6.75, 33.78], [-7.63, 3.91, 33.84], [-7.06, 5.03, 33.8], [-10.31, 4.67, 32.29], [-2.12, 8.56, 53.84], [-10.83, 9.11, 52.41], [-0.34, 6.29, 52.38], [-11.74, 7.4, 52.36], [-3.09, 6.8, 50.79], [-4.45, 9.95, 49.32], [-1.34, 10.11, 47.75], [-2.77, 7.26, 47.76], [-2.31, 8.43, 47.75], [-0.65, 5.7, 46.18], [-2.02, 8.83, 44.64], [-10.93, 8.98, 43.07], [-0.37, 6.12, 43.07], [-11.9, 7.29, 43.07], [-3.05, 6.84, 41.5], [-4.42, 9.97, 39.96], [-1.34, 10.11, 38.39], [-2.77, 7.26, 38.39], [-2.31, 8.43, 38.38], [-0.62, 5.74, 36.83], [-2.03, 8.84, 35.27], [-10.98, 9.03, 33.81], [-0.53, 6.22, 33.81], [-11.89, 7.32, 33.79], [-3.02, 7.04, 31.87], [-6.91, 10.83, 53.84], [-3.64, 0.04, 52.41], [-5.14, 8.56, 52.38], [-4.54, 9.67, 52.36], [-7.89, 9.06, 50.79], [-9.24, 0.87, 49.32], [-6.13, 1.04, 47.75], [-7.56, 9.53, 47.76], [-7.11, 10.7, 47.75], [-5.45, 7.97, 46.18], [-6.82, 11.1, 44.64], [-3.74, 11.25, 43.07], [-5.16, 8.39, 43.07], [-4.71, 9.56, 43.07], [-7.85, 9.11, 41.5], [-9.22, 0.89, 39.96], [-6.13, 1.04, 38.39], [-7.56, 9.53, 38.39], [-7.11, 10.7, 38.38], [-5.41, 8.01, 36.81], [-6.75, 11.12, 35.24], [-3.72, 11.26, 33.74], [-5.23, 8.44, 33.74], [-4.62, 9.55, 33.72], [-7.93, 9.18, 32.04], [-11.71, 1.75, 53.84], [-8.44, 2.31, 52.41], [-9.93, 10.82, 52.38], [-9.34, 0.59, 52.36], [-0.69, 11.33, 50.79], [-2.05, 3.14, 49.32], [-10.93, 3.31, 47.75], [-0.37, 0.45, 47.76], [-11.9, 1.62, 47.75], [-10.24, 10.24, 46.18], [-11.61, 2.02, 44.64], [-8.53, 2.17, 43.07], [-9.96, 10.66, 43.07], [-9.5, 0.49, 43.07], [-0.65, 0.03, 41.5], [-2.02, 3.16, 39.96], [-10.93, 3.31, 38.39], [-0.37, 0.45, 38.39], [-11.9, 1.62, 38.38], [-10.19, 10.3, 36.83], [-11.62, 2.01, 35.26], [-8.52, 2.19, 33.84], [-10.05, 10.73, 33.8], [-9.43, 0.48, 33.8], [-0.68, 0.14, 32.01]], "relaxed_positions_A": [[-6.0, 2.43, 7.3], [-8.0, 1.24, 6.64], [-7.99, 0.02, 8.79], [-6.0, 4.26, 8.88], [-6.0, 2.83, 10.88], [-7.99, 1.4, 10.85], [-7.99, 0.0, 12.86], [-5.99, 4.25, 12.86], [-5.99, 2.84, 14.86], [-7.99, 1.42, 14.86], [-7.99, 0.0, 16.86], [-5.99, 4.25, 16.86], [-5.99, 2.84, 18.86], [-7.99, 1.42, 18.86], [-7.99, 0.0, 20.86], [-5.99, 4.25, 20.86], [-5.99, 2.84, 22.85], [-7.99, 1.42, 22.85], [-7.99, 11.31, 24.82], [-5.99, 4.22, 24.88], [-5.99, 2.85, 26.94], [-7.99, 1.42, 26.81], [-8.0, 10.9, 28.32], [-6.0, 4.12, 29.06], [-6.0, 8.1, 7.3], [-8.0, 6.91, 6.64], [-7.99, 5.69, 8.79], [-6.0, 9.93, 8.88], [-6.0, 8.5, 10.88], [-7.99, 7.08, 10.85], [-7.99, 5.67, 12.86], [-5.99, 9.92, 12.86], [-5.99, 8.51, 14.86], [-7.99, 7.09, 14.86], [-7.99, 5.67, 16.86], [-5.99, 9.92, 16.86], [-5.99, 8.51, 18.86], [-7.99, 7.09, 18.86], [-7.99, 5.67, 20.86], [-5.99, 9.92, 20.86], [-5.99, 8.51, 22.85], [-7.99, 7.09, 22.85], [-7.99, 5.65, 24.83], [-5.99, 9.89, 24.89], [-5.99, 8.53, 26.95], [-7.99, 7.11, 26.82], [-8.0, 5.23, 28.32], [-5.99, 9.78, 29.09], [-2.01, 2.43, 7.3], [-4.0, 1.24, 6.64], [-4.0, 0.02, 8.79], [-2.0, 4.26, 8.88], [-2.0, 2.83, 10.88], [-4.0, 1.4, 10.85], [-4.0, 0.0, 12.86], [-2.0, 4.25, 12.86], [-2.0, 2.84, 14.86], [-4.0, 1.42, 14.86], [-4.0, 0.0, 16.86], [-2.0, 4.25, 16.86], [-2.0, 2.84, 18.86], [-4.0, 1.42, 18.86], [-4.0, 0.0, 20.86], [-2.0, 4.25, 20.86], [-2.0, 2.84, 22.85], [-4.0, 1.42, 22.85], [-3.99, 11.32, 24.83], [-2.0, 4.22, 24.89], [-2.0, 2.87, 26.97], [-3.99, 1.42, 26.84], [-3.99, 10.9, 28.36], [-2.0, 4.09, 29.14], [-2.01, 8.1, 7.3], [-4.0, 6.91, 6.64], [-4.0, 5.69, 8.79], [-2.0, 9.93, 8.88], [-2.0, 8.5, 10.88], [-4.0, 7.08, 10.85], [-4.0, 5.67, 12.86], [-2.0, 9.92, 12.86], [-2.0, 8.51, 14.86], [-4.0, 7.09, 14.86], [-4.0, 5.67, 16.86], [-2.0, 9.92, 16.86], [-2.0, 8.51, 18.86], [-4.0, 7.09, 18.86], [-4.0, 5.67, 20.86], [-2.0, 9.92, 20.86], [-2.0, 8.51, 22.85], [-4.0, 7.09, 22.85], [-3.99, 5.65, 24.83], [-2.0, 9.89, 24.89], [-1.99, 8.53, 26.95], [-3.99, 7.1, 26.83], [-3.99, 5.2, 28.3], [-1.99, 9.76, 29.1], [-10.0, 2.43, 7.3], [-0.01, 1.24, 6.64], [0.0, 0.02, 8.79], [-9.99, 4.26, 8.88], [-9.99, 2.83, 10.88], [-0.0, 1.4, 10.85], [0.0, 0.0, 12.86], [-9.99, 4.25, 12.86], [-9.99, 2.84, 14.86], [0.0, 1.42, 14.86], [0.0, 0.0, 16.86], [-9.99, 4.25, 16.86], [-9.99, 2.84, 18.86], [0.0, 1.42, 18.86], [0.0, 0.0, 20.86], [-9.99, 4.25, 20.86], [-9.99, 2.84, 22.85], [0.0, 1.42, 22.85], [-0.01, 11.32, 24.82], [-9.99, 4.23, 24.87], [-9.99, 2.83, 26.9], [-0.02, 1.42, 26.82], [-11.98, 10.86, 28.29], [-9.99, 4.07, 29.02], [-10.0, 8.1, 7.3], [-0.01, 6.91, 6.64], [0.0, 5.69, 8.79], [-9.99, 9.93, 8.88], [-9.99, 8.5, 10.88], [-0.0, 7.08, 10.85], [0.0, 5.67, 12.86], [-9.99, 9.92, 12.86], [-9.99, 8.51, 14.86], [0.0, 7.09, 14.86], [0.0, 5.67, 16.86], [-9.99, 9.92, 16.86], [-9.99, 8.51, 18.86], [0.0, 7.09, 18.86], [0.0, 5.67, 20.86], [-9.99, 9.92, 20.86], [-9.99, 8.51, 22.85], [0.0, 7.09, 22.85], [-0.01, 5.65, 24.83], [-9.99, 9.89, 24.89], [-9.99, 8.53, 26.95], [-0.0, 7.09, 26.83], [-0.02, 5.21, 28.32], [-9.99, 9.77, 29.1], [-4.54, 4.0, 53.86], [-1.27, 4.55, 52.43], [-2.76, 1.73, 52.41], [-2.17, 2.84, 52.39], [-5.51, 2.24, 50.81], [-6.87, 5.39, 49.34], [-3.76, 5.55, 47.78], [-5.19, 2.7, 47.78], [-4.73, 3.87, 47.77], [-3.07, 1.14, 46.2], [-4.44, 4.27, 44.67], [-1.36, 4.42, 43.09], [-2.79, 1.56, 43.09], [-2.33, 2.73, 43.09], [-5.47, 2.28, 41.52], [-6.84, 5.41, 39.98], [-3.76, 5.55, 38.41], [-5.19, 2.7, 38.41], [-4.73, 3.87, 38.4], [-3.03, 1.2, 36.83], [-4.42, 4.32, 35.28], [-1.42, 4.48, 33.74], [-2.83, 1.6, 33.73], [-2.26, 2.74, 33.72], [-5.41, 2.44, 32.07], [-9.33, 6.27, 53.86], [-6.06, 6.82, 52.43], [-7.56, 4.0, 52.41], [-6.96, 5.11, 52.39], [-10.31, 4.51, 50.81], [-11.67, 7.66, 49.34], [-8.55, 7.82, 47.78], [-9.98, 4.97, 47.78], [-9.53, 6.14, 47.77], [-7.87, 3.41, 46.2], [-9.24, 6.54, 44.67], [-6.16, 6.69, 43.09], [-7.59, 3.83, 43.09], [-7.13, 5.0, 43.09], [-10.27, 4.55, 41.52], [-11.64, 7.68, 39.98], [-8.55, 7.82, 38.41], [-9.98, 4.97, 38.41], [-9.53, 6.14, 38.4], [-7.82, 3.47, 36.86], [-9.2, 6.62, 35.32], [-6.17, 6.72, 33.73], [-7.63, 3.88, 33.79], [-7.06, 5.01, 33.75], [-10.23, 4.77, 32.29], [-2.14, 8.54, 53.86], [-10.86, 9.09, 52.43], [-0.37, 6.27, 52.41], [-11.76, 7.38, 52.39], [-3.11, 6.77, 50.81], [-4.47, 9.93, 49.34], [-1.36, 10.09, 47.78], [-2.79, 7.24, 47.78], [-2.33, 8.41, 47.77], [-0.68, 5.68, 46.2], [-2.05, 8.81, 44.67], [-10.95, 8.96, 43.09], [-0.39, 6.1, 43.09], [-11.92, 7.27, 43.09], [-3.07, 6.82, 41.52], [-4.44, 9.94, 39.98], [-1.36, 10.09, 38.41], [-2.79, 7.24, 38.41], [-2.33, 8.41, 38.4], [-0.64, 5.74, 36.84], [-2.04, 8.82, 35.29], [-10.98, 9.0, 33.76], [-0.54, 6.2, 33.75], [-11.9, 7.3, 33.73], [-3.0, 7.15, 31.88], [-6.94, 10.81, 53.86], [-3.66, 0.02, 52.43], [-5.16, 8.53, 52.41], [-4.57, 9.65, 52.39], [-7.91, 9.04, 50.81], [-9.27, 0.85, 49.34], [-6.16, 1.02, 47.78], [-7.59, 9.51, 47.78], [-7.13, 10.68, 47.77], [-5.47, 7.95, 46.2], [-6.84, 11.08, 44.67], [-3.76, 11.23, 43.09], [-5.19, 8.37, 43.09], [-4.73, 9.54, 43.09], [-7.87, 9.09, 41.52], [-9.24, 0.87, 39.98], [-6.16, 1.02, 38.41], [-7.59, 9.51, 38.41], [-7.13, 10.68, 38.4], [-5.43, 8.0, 36.83], [-6.78, 11.09, 35.28], [-3.73, 11.24, 33.71], [-5.25, 8.42, 33.71], [-4.64, 9.53, 33.68], [-7.89, 9.21, 32.06], [-11.73, 1.73, 53.86], [-8.46, 2.29, 52.43], [-9.96, 10.8, 52.41], [-9.36, 0.57, 52.39], [-0.72, 11.31, 50.81], [-2.08, 3.12, 49.34], [-10.95, 3.29, 47.78], [-0.39, 0.43, 47.78], [-11.92, 1.6, 47.77], [-10.27, 10.22, 46.2], [-11.64, 2.0, 44.67], [-8.55, 2.15, 43.09], [-9.98, 10.64, 43.09], [-9.53, 0.47, 43.09], [-0.68, 0.01, 41.52], [-2.05, 3.14, 39.98], [-10.95, 3.29, 38.41], [-0.39, 0.43, 38.41], [-11.92, 1.6, 38.4], [-10.22, 10.29, 36.85], [-11.63, 2.02, 35.29], [-8.53, 2.17, 33.78], [-10.06, 10.7, 33.77], [-9.45, 0.46, 33.75], [-0.58, 0.24, 32.01]], "largest_force_eV_per_A": 0.022}, "notes_on_the_results": {"warnings": ["The slab of Rb₂PtC₂ carries a field, by which its levels are put 0.15 eV higher at the interface than in its middle. The values are less sure for that.", "The joined cell has next to no gap in r²SCAN, so the offsets depend on how the states there are filled."]}, "run_times": ["structure search with the learned potential PET-MAD and D3 (269 atoms): 485 s on 16 vCPUs (AMD EPYC).", "r²SCAN+rVV10 potentials and edges of a bulk crystal in our DFT code, 2 runs (4 to 5 atoms): 4 to 7 s each on 16 vCPUs (AMD EPYC, Intel Xeon).", "HSE06 band edges of a bulk crystal in our DFT code, 2 runs (4 to 5 atoms): 6 to 9 s each on 16 vCPUs (AMD EPYC).", "r²SCAN+rVV10 relaxation of a slab in our DFT code, 5 runs (125 to 269 atoms): 136 to 2,864 s each on 16 vCPUs (Intel Xeon).", "r²SCAN+rVV10 single point of a slab in our DFT code (269 atoms): 295 s on 60 vCPUs (Intel Xeon).", "r²SCAN+rVV10 single point of a slab in our DFT code, 4 runs (125 to 269 atoms): 103 to 555 s each on 16 vCPUs (Intel Xeon).", "r²SCAN+rVV10 relaxation of a slab in our DFT code, with no result as it stopped with an error: 1,819 s on 16 vCPUs (Intel Xeon).", "r²SCAN+rVV10 single point of a slab in our DFT code, with no result as it stopped with an error, 2 runs: 784 to 801 s each on 16 vCPUs (Intel Xeon)."]}